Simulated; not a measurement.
{"material": "Fm-3m HfN(100) on Pnma CaSnO₃(001)", "family": "metals on semiconductors and insulators", "design": {"substrate": "CaSnO3", "film": "HfN", "fit": 1}, "method": "One abrupt interface between two stoichiometric slabs in vacuum, at 0 K, with the film strained to the substrate. Indices are on the axes of each space group's standard setting. Each crystal was relaxed beforehand in r²SCAN+rVV10 in VASP. The learned potential PET-MAD ranked its faces and endings, and with D3 chose the arrangement, and but for magnetic metals and some other magnets set the film's thinning and inner displacements and each slab's far face, which DFT holds as they are. r²SCAN+rVV10 in our DFT code (PAW, 480 eV, dipole correction) relaxed up to 6 Å on each side of the interface, and the same atoms of each slab alone, for up to three pairs of endings. The values are those of the pair with the highest work of separation less the cost of its two cuts, which is the potential's less what the bare slabs gain in DFT. Band edges are those of the unstrained bulk crystals in HSE06, plus any spin–orbit shift from r²SCAN in VASP, lined up by the atoms' potentials in each slab's middle, and followed to the interface along any field there.", "check_against_measurements": {"summary": "The barriers were compared with published measurements on 249 pairs, whatever face was measured and with a pair's two barriers related by its measured gap, and were 0.45 eV off for electrons and 0.53 for holes (root mean square), with the largest misses on wide gaps. Their differences between two substrates under one metal beat predicting none, though for electrons only narrowly without the gaps of over 5 eV, but those between two metals on one substrate didn't: they were 0.44 eV off against 0.38, though 70% of those measured at 0.2 eV or more had the right sign. The works were compared with those of 62 pairs, mostly from liquid drops on ceramics or glass and then raised by 28% (the median by which the solid metals' calculated surface energies exceed their liquids' measured surface tensions), and were 0.76 J/m² too high on average, most of all on nitrides, SiC and diamond, and their differences were worse than predicting none (1.04 against 0.54 J/m²). The dipole is unchecked. Where two metals' barriers were calculated to differ by 0.65 eV or more, the measured difference was typically a third of that, so a ranking of metals is the calculation's, and may not hold in real contacts. The 25 electron barriers that were calculated at 0.6 eV or less, with 1.5 eV or more for holes, were 0.5 eV too low on average. About a fifth of the library was added after this comparison: most of its magnets, ordered alloys and semimetals, every crystal of over 24 atoms, and those with Pr, Nd or a noble gas. Eleven electron barriers with those metals, seven of them Cr's, were then 0.77 eV off, or 0.43 without Cr on BN, which was 2.2 eV too low. Three more were stopped unfinished.", "properties": {"electron barrier": {"bar": "missed, with an error in a change of substrate of 0.63 eV, against a bar of 0.40 and 1.31 for predicting no change", "least_change_taken_as_resolved": "0.65 eV"}, "hole barrier": {"bar": "missed, with an error in a change of substrate of 0.80 eV, against a bar of 0.40 and 1.71 for predicting no change", "least_change_taken_as_resolved": "0.8 eV"}}, "failed": {"a barrier's change between two metals on one substrate": "an error of 0.44 eV, against a bar of 0.40 and 0.38 for predicting no change", "work of separation": "an error in a change of 1.04 J/m², against a bar of 0.45 and 0.54 for predicting no change"}}, "known_limit": "Against measurements of liquid metals on crystals with a gap, this method's works of separation did worse than predicting no change. They are those of ideal, clean faces, and can be many times the measured ones, above all on diamond, SiC and nitrides.", "warnings": ["Nothing tests how far the two crystals would react in time, or whether this interface could be grown. Other faces, endings or oxygen contents can give very different values."], "caution": "Some of these results are doubtful; see the notes after them.", "substrate": {"formula": "CaSnO3", "space_group": "Pnma", "lattice_lengths_A": [5.683, 7.885, 5.51], "face": "(001)", "cells_in_the_ending": 1, "outer_planes_before_relaxing": "O₂, O at 0.5 Å, Ca₂Sn₂ at 1.1 Å, O at 1.7 Å", "on_the_relaxed_bare_face": "each element's outermost atom lies at a depth of 0.0 Å for O, 0.5 Å for Ca and 0.9 Å for Sn", "hse06_gap_eV": 4.21, "r2scan_rvv10_gap_without_spin_orbit_coupling_eV": 3.25, "spin_orbit_coupling_included": true, "bare_ionisation_energy_eV": 7.59, "bare_electron_affinity_eV": 3.38}, "film": {"formula": "HfN", "space_group": "Fm-3m", "lattice_lengths_A": [4.514, 4.514, 4.514], "face": "(100)", "cells_in_the_ending": 1, "outer_planes_before_relaxing": "HfN, HfN at 2.3 Å", "on_the_relaxed_bare_face": "each element's outermost atom lies at a depth of 0.0 Å for N and 0.2 Å for Hf", "note": "The lattice lengths are the unstrained crystal's, and the bare levels the strained film's.", "bare_work_function_eV": 2.18}, "fit": "9 cells of HfN(100) on 2 of CaSnO₃(001), with [02-1] along [110], in 89.6 Å² and 248 atoms; the film is strained by +1.6% and −3.9% in the plane and +0.5% along its normal", "values": {"electron_barrier_eV": 0.04, "hole_barrier_eV": 4.16, "work_of_separation_J_per_m2": 3.28, "shortest_distance_across_A": 1.92, "interface_dipole_eV": -1.25}, "standard_errors": {"electron_barrier_eV": 0.06, "hole_barrier_eV": 0.06, "interface_dipole_eV": 0.06}, "definitions": {"electron_barrier_eV": "The substrate's conduction edge less the Fermi level.", "hole_barrier_eV": "The Fermi level less the substrate's valence edge.", "work_of_separation_J_per_m2": "The energy to part the interface into two relaxed slabs, with the film still strained.", "shortest_distance_across_A": "The shortest distance between an atom of the substrate and one of the film.", "interface_dipole_eV": "How far joining raises the film's levels against the substrate's, from where a common vacuum level puts them.", "standard_errors": "Rough allowances for tied endings, a field in a slab, charge in r²SCAN's bands or a semimetal's gap on the k-mesh. They aren't statistical, and leave out the method's own error."}, "search": ["the learned potential PET-MAD, with D3's dispersion, relaxed 32 placings, and has a work of separation of 3.00 J/m² for this one", "CaSnO₃ ends, before relaxing and in one cell of its face, in O₂, O at 0.5 Å, Ca₂Sn₂ at 1.1 Å, O at 1.7 Å", "HfN ends, before relaxing and in one cell of its face, in HfN, HfN at 2.3 Å"], "other_endings": [], "bonding": "shortest distance across 1.92 Å (Hf–O, the film's atom first); contacts within 1.17 times their covalent radii and 0.7 Å of both atoms' shortest: Hf–O 7.8 per nm² at 1.92–2.18 Å, Hf–Sn 2.2 per nm² at 3.20–3.43 Å", "structure": {"cell_A": [[5.683, 7.885, 0.0], [-5.683, 7.885, 0.0], [0.0, 0.0, 46.08]], "symbols": "O O O Ca Sn Sn Ca O O O O O O Ca Sn Sn Ca O O O O O O Ca Sn Sn Ca O O O O O O Ca Sn Sn Ca O O O O O O Ca Sn Sn Ca O O O O O O Ca Sn Sn Ca O O O O O O Ca Sn Sn Ca O O O O O O Ca Sn Sn Ca O O O O O O Ca Sn Sn Ca O O O O O O Ca Sn Sn Ca O O O O O O Ca Sn Sn Ca O O O O O O Ca Sn Sn Ca O O O O O O Ca Sn Sn Ca O O O O O O Ca Sn Sn Ca O O O Hf N Hf N Hf N Hf N Hf N Hf N Hf N Hf N Hf N Hf N Hf N Hf N Hf N Hf N Hf N Hf N Hf N Hf N Hf N Hf N Hf N Hf N Hf N Hf N Hf N Hf N Hf N Hf N Hf N Hf N Hf N Hf N Hf N Hf N Hf N Hf N Hf N Hf N Hf N Hf N Hf N Hf N Hf N Hf N Hf N Hf N Hf N Hf N Hf N Hf N Hf N Hf N Hf N Hf N", "substrate_atoms": 140, "positions_from_the_learned_potential_A": [[1.86, 3.87, 7.04], [-3.83, 7.96, 7.04], [-0.34, 5.91, 7.25], [-2.75, 9.86, 7.79], [-5.54, 7.81, 7.98], [0.15, 4.02, 7.98], [2.97, 5.92, 7.52], [-0.37, 9.86, 8.05], [-1.68, 12.19, 8.97], [4.0, 7.53, 8.97], [1.01, 4.28, 9.78], [1.01, 7.54, 9.78], [-3.12, 9.86, 10.06], [-0.35, 13.8, 10.67], [-2.85, 7.88, 10.65], [2.83, 3.94, 10.65], [0.27, 1.97, 10.75], [3.05, 5.91, 11.23], [-1.18, 11.39, 11.78], [-1.18, 8.32, 11.78], [1.7, 3.52, 12.35], [-3.98, 8.31, 12.35], [0.22, 5.91, 12.86], [-2.54, 9.86, 13.36], [0.0, 0.0, 13.43], [0.0, 3.94, 13.43], [2.54, 5.91, 13.51], [-0.22, 9.86, 14.0], [-1.7, 12.25, 14.52], [3.98, 7.46, 14.52], [1.14, 4.37, 15.1], [1.14, 7.46, 15.1], [-3.06, 9.86, 15.62], [-0.31, 13.8, 16.11], [-2.84, 7.89, 16.19], [-2.84, 11.83, 16.19], [0.31, 1.97, 16.27], [3.06, 5.91, 16.76], [-1.14, 11.4, 17.28], [-1.14, 8.31, 17.28], [1.7, 3.52, 17.86], [-3.98, 8.31, 17.86], [0.22, 5.91, 18.37], [-2.54, 9.86, 18.87], [0.0, 0.0, 18.94], [0.0, 3.94, 18.94], [2.54, 5.91, 19.02], [-0.22, 9.86, 19.51], [-1.7, 12.25, 20.03], [3.98, 7.46, 20.03], [1.18, 4.4, 20.59], [1.1, 7.5, 20.67], [-2.96, 9.84, 21.15], [-0.31, 13.82, 21.53], [-2.86, 7.87, 21.67], [2.82, 3.93, 21.71], [0.21, 1.88, 21.74], [3.15, 5.92, 22.31], [-1.19, 11.42, 23.02], [-1.32, 8.27, 23.04], [1.51, 3.23, 23.12], [-4.3, 8.07, 23.19], [0.55, 5.9, 23.61], [-2.99, 9.71, 24.41], [-0.09, 0.18, 24.71], [0.18, 4.1, 24.38], [2.86, 6.24, 24.57], [-1.08, 9.69, 25.51], [2.11, 4.25, 25.48], [3.59, 8.3, 25.55], [1.86, 11.75, 7.04], [1.86, 7.96, 7.04], [-0.34, 13.8, 7.25], [2.93, 9.86, 7.79], [0.15, 7.81, 7.98], [0.15, 11.91, 7.98], [-2.71, 5.92, 7.52], [-0.37, 1.97, 8.05], [-1.68, 4.3, 8.97], [-1.68, 7.53, 8.97], [1.01, 12.17, 9.78], [-4.67, 7.54, 9.78], [2.57, 9.86, 10.06], [-0.35, 5.91, 10.67], [2.83, 7.88, 10.65], [2.83, 11.83, 10.65], [0.27, 9.86, 10.75], [-2.63, 5.91, 11.23], [-1.18, 3.5, 11.78], [4.5, 8.32, 11.78], [1.7, 11.4, 12.35], [1.7, 8.31, 12.35], [0.22, 13.8, 12.86], [3.15, 9.86, 13.36], [0.0, 7.89, 13.43], [-0.0, 11.83, 13.43], [-3.15, 5.91, 13.51], [-0.22, 1.97, 14.0], [-1.7, 4.37, 14.52], [-1.7, 7.46, 14.52], [1.14, 12.25, 15.1], [-4.54, 7.46, 15.1], [2.62, 9.86, 15.62], [-0.31, 5.91, 16.11], [2.84, 7.89, 16.19], [2.84, 11.83, 16.19], [0.31, 9.86, 16.27], [-2.62, 5.91, 16.76], [-1.14, 3.52, 17.28], [4.54, 8.31, 17.28], [1.7, 11.4, 17.86], [1.7, 8.31, 17.86], [0.22, 13.8, 18.37], [3.15, 9.86, 18.87], [0.0, 7.89, 18.94], [-0.0, 11.83, 18.94], [-3.15, 5.91, 19.02], [-0.22, 1.97, 19.51], [-1.7, 4.37, 20.03], [-1.7, 7.46, 20.03], [1.1, 12.24, 20.65], [-4.54, 7.44, 20.58], [2.62, 9.87, 21.2], [-0.32, 5.89, 21.5], [2.79, 7.89, 21.71], [-2.85, 3.96, 21.67], [0.16, 9.84, 21.77], [-2.6, 5.92, 22.24], [-1.18, 3.49, 22.88], [4.42, 8.3, 22.98], [1.67, 11.69, 23.41], [1.56, 8.51, 23.36], [-0.49, 13.96, 25.29], [3.12, 10.04, 24.21], [0.04, 7.72, 24.54], [-0.04, 11.52, 24.73], [-3.23, 5.91, 24.38], [0.03, 2.23, 25.39], [-1.51, 4.82, 25.43], [-3.88, 7.78, 25.6], [5.43, 8.12, 38.83], [3.22, 8.55, 39.04], [3.22, 8.55, 36.66], [5.43, 8.12, 36.68], [5.42, 8.12, 34.41], [3.21, 8.56, 34.41], [3.21, 8.55, 32.13], [5.42, 8.11, 32.18], [5.42, 8.11, 29.91], [3.22, 8.54, 29.82], [3.22, 8.52, 27.5], [5.44, 8.1, 27.69], [-3.41, 9.87, 38.83], [0.06, 2.42, 39.04], [0.06, 2.42, 36.66], [-3.41, 9.87, 36.68], [-3.42, 9.87, 34.41], [0.06, 2.42, 34.41], [0.05, 2.42, 32.13], [-3.41, 9.87, 32.18], [-3.41, 9.88, 29.9], [0.06, 2.41, 29.81], [0.04, 2.39, 27.54], [-3.41, 9.88, 27.66], [-0.89, 11.62, 38.83], [2.59, 4.17, 39.04], [2.58, 4.17, 36.66], [-0.89, 11.62, 36.68], [-0.89, 11.62, 34.41], [2.58, 4.17, 34.41], [2.58, 4.17, 32.14], [-0.89, 11.62, 32.18], [-0.91, 11.64, 29.91], [2.57, 4.17, 29.81], [2.52, 4.18, 27.42], [-0.92, 11.65, 27.67], [1.64, 13.37, 38.83], [-0.57, 13.81, 39.04], [-0.57, 13.81, 36.66], [1.64, 13.37, 36.68], [1.64, 13.37, 34.41], [-0.57, 13.81, 34.41], [-0.58, 13.81, 32.12], [1.64, 13.37, 32.17], [1.64, 13.38, 29.9], [-0.57, 13.81, 29.78], [-0.55, 13.81, 27.46], [1.66, 13.35, 27.59], [-1.52, 7.24, 38.83], [-3.73, 7.68, 39.04], [-3.73, 7.68, 36.66], [-1.52, 7.24, 36.68], [-1.52, 7.24, 34.41], [-3.73, 7.68, 34.41], [-3.73, 7.67, 32.14], [-1.52, 7.24, 32.18], [-1.53, 7.24, 29.91], [-3.73, 7.68, 29.86], [-3.69, 7.67, 27.58], [-1.52, 7.24, 27.65], [1.01, 8.99, 38.83], [-1.2, 9.43, 39.04], [-1.2, 9.43, 36.66], [1.01, 8.99, 36.68], [1.0, 8.99, 34.41], [-1.21, 9.43, 34.41], [-1.21, 9.43, 32.14], [1.0, 8.99, 32.18], [1.0, 8.99, 29.92], [-1.21, 9.44, 29.83], [-1.19, 9.46, 27.5], [1.01, 9.01, 27.64], [3.53, 10.75, 38.83], [1.32, 11.18, 39.04], [1.32, 11.18, 36.66], [3.53, 10.74, 36.68], [3.53, 10.75, 34.41], [1.32, 11.18, 34.41], [1.32, 11.18, 32.11], [3.53, 10.74, 32.18], [3.54, 10.74, 29.9], [1.32, 11.19, 29.82], [1.32, 11.19, 27.7], [3.52, 10.72, 27.62], [0.38, 4.61, 38.83], [-1.83, 5.05, 39.04], [-1.84, 5.05, 36.66], [0.37, 4.61, 36.68], [0.37, 4.61, 34.41], [-1.84, 5.05, 34.41], [-1.84, 5.05, 32.13], [0.37, 4.61, 32.18], [0.36, 4.6, 29.91], [-1.84, 5.04, 29.81], [-1.79, 5.01, 27.43], [0.36, 4.61, 27.69], [2.9, 6.36, 38.83], [0.69, 6.8, 39.04], [0.69, 6.8, 36.66], [2.9, 6.36, 36.68], [2.9, 6.36, 34.41], [0.69, 6.8, 34.41], [0.69, 6.8, 32.12], [2.9, 6.36, 32.17], [2.91, 6.35, 29.89], [0.69, 6.8, 29.82], [0.65, 6.84, 27.68], [2.89, 6.34, 27.6]], "relaxed_positions_A": [[1.86, 3.87, 7.04], [-3.83, 7.96, 7.04], [-0.34, 5.91, 7.25], [-2.75, 9.86, 7.79], [-5.54, 7.81, 7.98], [0.15, 4.02, 7.98], [2.97, 5.92, 7.52], [-0.37, 9.86, 8.05], [-1.68, 12.19, 8.97], [4.0, 7.53, 8.97], [1.01, 4.28, 9.78], [1.01, 7.54, 9.78], [-3.12, 9.86, 10.06], [-0.35, 13.8, 10.67], [-2.85, 7.88, 10.65], [2.83, 3.94, 10.65], [0.27, 1.97, 10.75], [3.05, 5.91, 11.23], [-1.18, 11.39, 11.78], [-1.18, 8.32, 11.78], [1.7, 3.52, 12.35], [-3.98, 8.31, 12.35], [0.22, 5.91, 12.86], [-2.54, 9.86, 13.36], [0.0, 0.0, 13.43], [0.0, 3.94, 13.43], [2.54, 5.91, 13.51], [-0.22, 9.86, 14.0], [-1.7, 12.25, 14.52], [3.98, 7.46, 14.52], [1.14, 4.37, 15.1], [1.14, 7.46, 15.1], [-3.06, 9.86, 15.62], [-0.31, 13.8, 16.11], [-2.84, 7.89, 16.19], [-2.84, 11.83, 16.19], [0.31, 1.97, 16.27], [3.06, 5.91, 16.76], [-1.14, 11.4, 17.28], [-1.14, 8.31, 17.28], [1.7, 3.52, 17.86], [-3.98, 8.31, 17.86], [0.22, 5.91, 18.37], [-2.54, 9.86, 18.87], [0.0, 0.0, 18.94], [0.0, 3.94, 18.94], [2.54, 5.91, 19.02], [-0.22, 9.86, 19.51], [-1.7, 12.25, 20.03], [3.98, 7.46, 20.03], [1.18, 4.39, 20.58], [1.13, 7.43, 20.61], [-2.91, 9.88, 21.11], [-0.3, 13.84, 21.54], [-2.84, 7.92, 21.67], [2.85, 3.95, 21.75], [0.24, 1.96, 21.75], [3.16, 5.95, 22.31], [-1.19, 11.44, 23.08], [-1.29, 8.28, 23.02], [1.53, 3.29, 23.13], [-4.23, 8.26, 23.11], [0.53, 5.88, 23.67], [-3.01, 9.71, 24.46], [-0.08, 0.04, 24.54], [0.15, 4.06, 24.43], [2.85, 6.1, 24.6], [-1.14, 9.75, 25.59], [1.95, 4.18, 25.58], [3.17, 8.21, 25.57], [1.86, 11.75, 7.04], [1.86, 7.96, 7.04], [-0.34, 13.8, 7.25], [2.93, 9.86, 7.79], [0.15, 7.81, 7.98], [0.15, 11.91, 7.98], [-2.71, 5.92, 7.52], [-0.37, 1.97, 8.05], [-1.68, 4.3, 8.97], [-1.68, 7.53, 8.97], [1.01, 12.17, 9.78], [-4.67, 7.54, 9.78], [2.57, 9.86, 10.06], [-0.35, 5.91, 10.67], [2.83, 7.88, 10.65], [2.83, 11.83, 10.65], [0.27, 9.86, 10.75], [-2.63, 5.91, 11.23], [-1.18, 3.5, 11.78], [4.5, 8.32, 11.78], [1.7, 11.4, 12.35], [1.7, 8.31, 12.35], [0.22, 13.8, 12.86], [3.15, 9.86, 13.36], [0.0, 7.89, 13.43], [0.0, 11.83, 13.43], [-3.15, 5.91, 13.51], [-0.22, 1.97, 14.0], [-1.7, 4.37, 14.52], [-1.7, 7.46, 14.52], [1.14, 12.25, 15.1], [-4.54, 7.46, 15.1], [2.62, 9.86, 15.62], [-0.31, 5.91, 16.11], [2.84, 7.89, 16.19], [2.84, 11.83, 16.19], [0.31, 9.86, 16.27], [-2.62, 5.91, 16.76], [-1.14, 3.52, 17.28], [4.54, 8.31, 17.28], [1.7, 11.4, 17.86], [1.7, 8.31, 17.86], [0.22, 13.8, 18.37], [3.15, 9.86, 18.87], [0.0, 7.89, 18.94], [0.0, 11.83, 18.94], [-3.15, 5.91, 19.02], [-0.22, 1.97, 19.51], [-1.7, 4.37, 20.03], [-1.7, 7.46, 20.03], [1.11, 12.29, 20.61], [-4.52, 7.44, 20.55], [2.52, 9.91, 21.1], [-0.31, 5.88, 21.55], [2.77, 7.95, 21.7], [-2.87, 3.96, 21.67], [0.14, 9.9, 21.82], [-2.61, 5.95, 22.19], [-1.19, 3.55, 22.88], [4.36, 8.5, 22.84], [1.67, 11.74, 23.37], [1.5, 8.56, 23.28], [-0.92, 13.18, 25.59], [3.1, 10.03, 24.27], [0.05, 7.73, 24.53], [-0.02, 11.45, 24.86], [-3.13, 5.87, 24.36], [-0.07, 2.16, 25.37], [-1.53, 4.73, 25.51], [-3.52, 7.69, 25.61], [5.37, 8.01, 38.92], [3.16, 8.44, 39.13], [3.16, 8.44, 36.76], [5.37, 8.01, 36.77], [5.37, 8.01, 34.5], [3.16, 8.44, 34.5], [3.16, 8.44, 32.2], [5.37, 8.01, 32.28], [5.37, 8.0, 29.98], [3.16, 8.44, 29.88], [3.14, 8.41, 27.49], [5.38, 7.98, 27.7], [-3.47, 9.76, 38.92], [0.01, 2.31, 39.13], [0.0, 2.31, 36.76], [-3.47, 9.76, 36.77], [-3.47, 9.76, 34.5], [0.0, 2.31, 34.5], [0.0, 2.31, 32.17], [-3.47, 9.76, 32.28], [-3.47, 9.76, 29.99], [0.0, 2.29, 29.83], [-0.01, 2.27, 27.54], [-3.47, 9.78, 27.73], [-0.94, 11.51, 38.92], [2.53, 4.06, 39.13], [2.53, 4.06, 36.76], [-0.94, 11.51, 36.77], [-0.94, 11.51, 34.5], [2.53, 4.06, 34.5], [2.53, 4.06, 32.2], [-0.94, 11.51, 32.3], [-0.97, 11.52, 30.01], [2.52, 4.06, 29.87], [2.47, 4.08, 27.51], [-0.96, 11.5, 27.83], [1.59, 13.26, 38.92], [-0.62, 13.7, 39.13], [-0.63, 13.7, 36.76], [1.58, 13.26, 36.77], [1.58, 13.26, 34.5], [-0.63, 13.7, 34.5], [-0.63, 13.7, 32.19], [1.58, 13.27, 32.28], [1.59, 13.28, 29.99], [-0.62, 13.7, 29.86], [-0.64, 13.66, 27.54], [1.6, 13.25, 27.67], [-1.57, 7.13, 38.92], [-3.78, 7.57, 39.13], [-3.78, 7.57, 36.76], [-1.57, 7.13, 36.77], [-1.58, 7.13, 34.5], [-3.79, 7.57, 34.5], [-3.78, 7.57, 32.19], [-1.58, 7.13, 32.29], [-1.6, 7.13, 30.01], [-3.79, 7.57, 29.88], [-3.74, 7.56, 27.53], [-1.56, 7.13, 27.76], [0.95, 8.88, 38.92], [-1.26, 9.32, 39.13], [-1.26, 9.32, 36.76], [0.95, 8.88, 36.77], [0.95, 8.88, 34.5], [-1.26, 9.32, 34.5], [-1.26, 9.32, 32.2], [0.95, 8.88, 32.3], [0.96, 8.88, 30.02], [-1.26, 9.32, 29.88], [-1.25, 9.35, 27.55], [0.94, 8.89, 27.76], [3.48, 10.64, 38.92], [1.27, 11.07, 39.13], [1.27, 11.07, 36.76], [3.48, 10.63, 36.77], [3.48, 10.63, 34.5], [1.27, 11.07, 34.5], [1.27, 11.07, 32.16], [3.48, 10.63, 32.28], [3.49, 10.62, 30.0], [1.27, 11.08, 29.89], [1.28, 11.06, 27.76], [3.47, 10.61, 27.7], [0.32, 4.5, 38.92], [-1.89, 4.94, 39.13], [-1.89, 4.94, 36.76], [0.32, 4.5, 36.77], [0.32, 4.5, 34.5], [-1.89, 4.94, 34.5], [-1.89, 4.94, 32.18], [0.32, 4.5, 32.29], [0.31, 4.48, 30.0], [-1.89, 4.93, 29.85], [-1.84, 4.91, 27.52], [0.3, 4.49, 27.79], [2.85, 6.25, 38.92], [0.64, 6.69, 39.13], [0.64, 6.69, 36.76], [2.85, 6.25, 36.77], [2.84, 6.25, 34.5], [0.63, 6.69, 34.5], [0.63, 6.69, 32.17], [2.84, 6.25, 32.29], [2.86, 6.25, 30.0], [0.63, 6.68, 29.88], [0.6, 6.73, 27.76], [2.82, 6.24, 27.74]], "largest_force_eV_per_A": 0.041}, "notes_on_the_results": {"warnings": ["The slab of CaSnO₃ carries a field, by which its levels are put 0.38 eV lower at the interface than in its middle. The values are less sure for that.", "The joined cell has rearranged, moving an atom of O in CaSnO₃ by 2.1 Å, and another search could end elsewhere."]}, "run_times": ["structure search with the learned potential PET-MAD and D3 (248 atoms): 691 s on 16 vCPUs (AMD EPYC).", "r²SCAN+rVV10 potentials and edges of a bulk crystal in our DFT code (20 atoms): 6 s on 16 vCPUs (AMD EPYC).", "HSE06 band edges of a bulk crystal in our DFT code (20 atoms): 8 s on 60 vCPUs (AMD EPYC).", "r²SCAN+rVV10 relaxation of a slab in our DFT code, 3 runs (108 to 248 atoms): 149 to 2,436 s each on 16 vCPUs (AMD EPYC, Intel Xeon).", "r²SCAN+rVV10 single point of a slab in our DFT code (248 atoms): 1,193 s on 60 vCPUs (Intel Xeon).", "r²SCAN+rVV10 single point of a slab in our DFT code, 2 runs (108 to 140 atoms): 188 to 359 s each on 16 vCPUs (AMD EPYC, Intel Xeon)."]}